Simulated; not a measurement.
{"property": "nucleation of a metal on a surface: a small cluster, flat against heaped", "metal": "Ru", "atoms": 4, "substrate": "Mo(110)", "series": ["Ru clusters on Mo(110), by the number of atoms", "Clusters of 4 atoms on Mo(110), by the metal", "Clusters of 4 Ru atoms, by the substrate"], "slab": "The slab was cut from the bulk crystal, and its lowest 48 atoms are held. Its cell has 96 atoms.", "method": "Plane-wave PAW DFT, with a dipole correction, a 3×3 k-mesh and 0.15 eV of Gaussian smearing, from which the energies are extrapolated to none. r²SCAN+rVV10 (cutoff 450 eV) chose the structures. RPBE (420 eV) and PBEsol (420 eV) relaxed those again wherever they give a value, with no wider search. Each of these has its own lattice constant. In the DFT code each final energy had a search for lower electronic states with collinear spins, which doesn't try every magnetic order. There is no spin–orbit, zero-point or thermal term, and no vibrations were calculated. The free atom is in each method's lowest state, which needn't be the real atom's.", "search": "The learned potentials PET-MAD-S v1.6.0 and PET-OMat-S v1.0.0 (with D3) relaxed 200 random, grown and altered starts, and any that split or came within 4.3 Å of its periodic image was dropped. r²SCAN+rVV10 at 450 eV on a 2×2 k-mesh shifted off Γ began to relax 13 of their low structures, and went on with 6, of which 3 had the full settings. A potential also chose some of the relaxations' steps, but every structure here ends on DFT's own forces (at most 0.06 eV/Å, or 0.08 in the other relaxed methods).", "definitions": "A cluster is heaped if an atom sits on top of others, or stands over 1.2 Å above one and clearly further from the slab, so an upright one counts. Any other is called flat, and can be tilted, puckered or even three-dimensional. Either may be a saddle. One under which a bond of the slab has parted counts apart, as reacted. Reactions, alloying and defects weren't searched for. But for their difference, the energies are of the lower of flat and heaped, and a positive binding is a gain.", "known_errors": "This method missed our own marks against measurements. In r²SCAN+rVV10, dimers' binding on metals had a median error of 47% (0.09 eV; always guessing the measured median gives 34%), too strong in 6 of 14, with the right sign in 10 of 11 changes over 0.1 eV. Lone atoms' binding, nearly all on metals, had a median error of 26% (0.53 eV; always guessing the measured median gives 15%), too strong in 21 of 26, with the right sign in 48 of 62 changes over 0.1 eV. Whether the flat cluster of six is the lower gave the observed wetting in 50 of 59 pairs, and wrongly said 'wets' in 9 and 'does not wet' in 0, while guessing that metals alone are wetted gets 50. No nitride, silica or passivated face was among these. A search of twice the effort from another seed, on 25 random pairs of this sort, ended over 0.1 eV lower for 8 of 129 structures and as much higher for 1 (by at most 1.2 eV, or 11% of that one's binding against free atoms). It found 6 forms that the first hadn't, and missed 3. With a denser mesh (and a metal one layer thicker) or a wider sheet, the binding per atom of 12 clusters of four against free atoms moved by at most 0.09 eV (2%). Heaped less flat moved by at most 0.11 eV (10% of its mean size), but for one case whose new search missed the lowest heap, by 2.0 eV.", "energies_eV": {"heaped less flat, for the whole cluster (positive if flat is lower)": {"r²SCAN+rVV10": 2.68, "RPBE": 2.58, "PBEsol": 2.62}, "binding per atom, against lone adatoms": {"r²SCAN+rVV10": 0.09, "RPBE": 0.05, "PBEsol": 0.12}, "binding of the last atom, against a lone adatom": {"r²SCAN+rVV10": 0.18, "RPBE": 0.13, "PBEsol": 0.23}, "energy per atom over the bulk metal": {"r²SCAN+rVV10": 0.37, "RPBE": 0.16, "PBEsol": 0.44}, "binding per atom, against free atoms": {"r²SCAN+rVV10": 6.3, "RPBE": 5.82, "PBEsol": 7.32}, "binding against two clusters, of 2 and 2 atoms": {"r²SCAN+rVV10": 0.42, "RPBE": 0.34, "PBEsol": 0.43}}, "agreement_on_the_sign": {"heaped less flat, for the whole cluster (positive if flat is lower)": "all 3 methods agree", "binding per atom, against lone adatoms": "all 3 methods agree"}, "structures_in_r²SCAN+rVV10": {"surface_cell_ang": [[10.89, -7.7], [7.26, 10.27]], "flat": {"shape": "a line", "raised_atoms": 0, "distances_between_neighbours_ang": [2.83, 2.84, 2.88], "each_atom's_nearest_in_the_slab_ang": ["Mo 2.35, Mo 2.47, Mo 2.67", "Mo 2.37, Mo 2.42", "Mo 2.38, Mo 2.40", "Mo 2.36, Mo 2.46, Mo 2.69"], "heights_over_the_clean_slab's_highest_atom_but_H_ang": [1.86, 1.83, 1.83, 1.86], "largest_move_of_a_slab_atom_but_H_ang": 0.12, "bader_charge_e": -2.18, "atoms'_Hirshfeld_moments_muB": [0.0, 0.0, 0.0, 0.0], "moment_of_the_cell_muB": 0.0, "work_function_eV": 4.35, "binding_within_the_cluster_lifted_off_and_frozen_eV": 4.39, "binding_of_that_frozen_cluster_to_the_slab_eV": 20.8, "distance_to_its_periodic_image_ang": 8.0, "atoms_from_its_middle_ang": ["Ru 1.46 -4.01 0.01", "Ru 0.51 -1.35 -0.01", "Ru -0.51 1.35 -0.01", "Ru -1.46 4.02 0.01"], "nearest_slab_atoms_ang": ["Mo 0.42 -5.14 -1.77", "Mo -0.44 5.18 -1.77", "Mo -0.50 -2.60 -1.75", "Mo 0.48 2.64 -1.75", "Mo -1.41 -0.06 -1.75", "Mo 1.38 0.08 -1.74", "Mo -2.30 2.53 -1.75", "Mo 2.29 -2.50 -1.75", "Mo 3.16 -5.07 -1.75", "Mo -3.18 5.10 -1.75"]}, "heaped": {"shape": "three-dimensional", "raised_atoms": 1, "distances_between_neighbours_ang": [2.36, 2.36, 2.63, 2.68, 2.69], "each_atom's_nearest_in_the_slab_ang": ["Mo 2.41, Mo 2.49, Mo 2.67", "Mo 2.48, Mo 2.48, Mo 2.61", "Mo 3.35", "Mo 2.41, Mo 2.49, Mo 2.67"], "heights_over_the_clean_slab's_highest_atom_but_H_ang": [1.83, 1.88, 3.41, 1.83], "largest_move_of_a_slab_atom_but_H_ang": 0.17, "bader_charge_e": -1.4, "atoms'_Hirshfeld_moments_muB": [0.3, 0.3, 1.7, 0.3], "moment_of_the_cell_muB": 2.3, "work_function_eV": 4.5, "binding_within_the_cluster_lifted_off_and_frozen_eV": 9.32, "binding_of_that_frozen_cluster_to_the_slab_eV": 13.19, "distance_to_its_periodic_image_ang": 9.1, "atoms_from_its_middle_ang": ["Ru -1.40 -1.16 -0.41", "Ru 1.27 -0.89 -0.35", "Ru -0.49 0.34 1.17", "Ru 0.62 1.71 -0.41"], "nearest_slab_atoms_ang": ["Mo 1.63 2.85 -2.27", "Mo -2.15 -2.49 -2.27", "Mo 2.54 0.24 -2.15", "Mo 0.62 -2.48 -2.15", "Mo -0.27 0.19 -2.17", "Mo -1.16 2.72 -2.13", "Mo -2.95 0.18 -2.13", "Mo 3.27 -2.32 -2.12"]}}, "lone_adatom": {"binding_against_the_free_atom_eV": {"r²SCAN+rVV10": 6.21, "RPBE": 5.77, "PBEsol": 7.2}, "in_r²SCAN+rVV10": {"each_atom's_nearest_in_the_slab_ang": ["Mo 2.36, Mo 2.36"], "heights_over_the_clean_slab's_highest_atom_but_H_ang": [1.79], "largest_move_of_a_slab_atom_but_H_ang": 0.07, "bader_charge_e": -0.61, "atoms'_Hirshfeld_moments_muB": [0.0], "moment_of_the_cell_muB": 0.0, "work_function_eV": 4.57}}, "free_atom's_unpaired_electrons": {"r²SCAN+rVV10": 4.0, "RPBE": 4.0, "PBEsol": 4.0}, "bulk_metal_cohesive_energy_eV": {"r²SCAN+rVV10": 6.67, "RPBE": 5.98, "PBEsol": 7.77}, "clean_slab_in_r²SCAN+rVV10": {"work_function_eV": 4.75}, "other_runs": "Those of the lone adatom, the clean slab and the other references are in this pair's record of two atoms, and each smaller cluster's in its own.", "run_times": ["search for a cluster's structures on the learned potential PET-MAD-S v1.6.0 (100 atoms): 464 s on 8 vCPUs (Intel Xeon).", "search for a cluster's structures on the learned potential PET-OMat-S v1.0.0 (100 atoms): 304 s on 8 vCPUs (Intel Xeon).", "r²SCAN+rVV10 points of a first look at a cluster (first steps chosen on PET-MAD-S v1.6.0, corrected to them), in the DFT code, 5 runs (100 atoms): 317 to 614 s each on 16 vCPUs (AMD EPYC, Intel Xeon).", "r²SCAN+rVV10 points of a first look at a cluster (first steps chosen on PET-OMat-S v1.0.0, corrected to them), in the DFT code, 8 runs (100 atoms): 372 to 558 s each on 16 vCPUs (AMD EPYC, Intel Xeon).", "r²SCAN+rVV10 points that relax a cluster (first steps chosen on PET-MAD-S v1.6.0, corrected to them), in the DFT code, 2 runs (100 atoms): 139 to 339 s each on 8 vCPUs (AMD EPYC).", "r²SCAN+rVV10 points that relax a cluster (first steps chosen on PET-OMat-S v1.0.0, corrected to them), in the DFT code, 3 runs (100 atoms): 142 to 1,388 s each on 16 vCPUs (AMD EPYC).", "r²SCAN+rVV10 points that relax a cluster (first steps chosen on PET-MAD-S v1.6.0, corrected to them), in the DFT code (100 atoms): 705 s on 16 vCPUs (AMD EPYC).", "r²SCAN+rVV10 points that relax a cluster, with the search for lower states (first steps chosen on PET-MAD-S v1.6.0, corrected to them), in the DFT code (100 atoms): 666 s on 32 vCPUs (AMD EPYC).", "r²SCAN+rVV10 points that relax a cluster, with the search for lower states (first steps chosen on PET-OMat-S v1.0.0, corrected to them), in the DFT code, 2 runs (100 atoms): 658 to 965 s each on 32 vCPUs (AMD EPYC).", "RPBE points that relax a cluster, with the search for lower states (first steps chosen on PET-MAD-S v1.6.0, corrected to them), in the DFT code (100 atoms): 370 s on 32 vCPUs (Intel Xeon).", "PBEsol points that relax a cluster, with the search for lower states (first steps chosen on PET-MAD-S v1.6.0, corrected to them), in the DFT code (100 atoms): 357 s on 32 vCPUs (AMD EPYC).", "r²SCAN+rVV10 single points of a cluster lifted off its slab, with the search for lower states, in the DFT code, 2 runs (4 atoms): 227 to 999 s each on 8 vCPUs (AMD EPYC).", "RPBE points that relax a cluster, with the search for lower states (first steps chosen on PET-OMat-S v1.0.0, corrected to them), in the DFT code (100 atoms): 384 s on 32 vCPUs (AMD EPYC).", "PBEsol points that relax a cluster, with the search for lower states (first steps chosen on PET-OMat-S v1.0.0, corrected to them), in the DFT code (100 atoms): 626 s on 32 vCPUs (AMD EPYC)."]}